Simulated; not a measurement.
{"formula": "Ra2InO3Br", "space_group": "P4/nmm", "property": "band gap", "method": {"name": "HSE06, without phonons or spin–orbit coupling, but for the values that name the coupling", "program": "dft", "known_error": "In our tests on 31 oxides and halides of Zn, Cd, Ga, In, Ge, Sn or Sb, HSE06's gap was nearly always narrower than the measured one, by 0.55 eV on average."}, "notes": ["The change that spin–orbit coupling makes to the gap is from HSE06 made self-consistent with it.", "The remaining notes are on the crystal's structure and ground state.", "Nearly all the compounds of Ra from which the hull is built are copies of like elements' compounds, so a missing competing phase is likelier than usual."], "values": {"band_gap_eV": 2.85, "gap_type": "indirect", "valence_top_at": "M", "conduction_bottom_at": "Γ", "least_direct_gap_eV": 3.31, "least_direct_gap_at": "Γ", "band_gap_with_spin_orbit_eV": 2.85, "least_direct_gap_with_spin_orbit_eV": 3.13}, "structure": {"origin_choice": 2, "cell": {"a": 4.318, "c": 16.103}, "sites": [["Ra", "2c", 0.25, 0.25, 0.0916], ["Ra", "2c", 0.25, 0.25, 0.3383], ["In", "2c", 0.25, 0.25, 0.7955], ["O", "2c", 0.25, 0.25, 0.9251], ["O", "4f", 0.75, 0.25, 0.2262], ["Br", "2c", 0.25, 0.25, 0.576]], "relaxed_in": "r²SCAN", "starting_structure": "a guess, made by putting other elements into another crystal's structure, with its cell estimated from like compounds, by learned potentials and a fit to DFT's volumes"}, "ground_state": {"method": "r²SCAN", "program": "dft", "energy_above_hull_meV_per_atom": 0, "band_gap_eV": 2.16, "band_gap_with_spin_orbit_eV": 2.17, "magnetic_order": "none"}, "run_times": {"this_property": ["HSE06 single point with band energies (14 atoms, 36 k-points, bands at 4 k-points): 16 s on 32 vCPUs (Intel Xeon).", "HSE06 single point (14 atoms, 16 k-points): 8 s on 16 vCPUs (Intel Xeon).", "HSE06+SOC single point (14 atoms, 16 k-points): 3.5 min on 32 vCPUs (Intel Xeon).", "Together these used 2.0 vCPU-hours."]}}